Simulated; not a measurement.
{"reaction": "Co(iPr-amd)2 + H → Co(CH3CH(CH3)NC(CH2)NCH(CH3)CH3)(iPr-amd) + H2", "what": "Abstraction in the gas: H takes H from C.", "abbreviations": {"iPr-amd": "N,N'-diisopropylacetamidinate, C8H17N2"}, "about": "One reaction of two uncharged molecules in the gas. The first is a precursor for atomic layer or chemical vapour deposition, a fragment of one or the product of its earlier exchanges, and the other a co-reactant, etchant, by-product or radical that it may meet. Such reactions run where doses overlap, and are only analogues of those on a surface. The reaction was listed by rule, so the same pair may react faster in another way, and its molecules may never have been made. Each is taken as a monomer, though some, such as BH3 and many of Al's, dimerise. Formulas show which atoms are joined, and no multiple bonds.", "method": {"program": "PySCF 2.15.1, in Gaussian basis sets with density fitting. Elements beyond Kr have scalar-relativistic core potentials, and lighter ones no relativity.", "search": "The learned potential OrbMol-v2 searched each molecule's shapes, conformers and spins. It sought the path from random guesses with the bonds half made, and by drawing the free molecules together, and followed each saddle down on both sides. Isomers of one complex are taken to interconvert freely.", "structures": "The lowest few forms of each molecule and the lowest path's saddles were relaxed in ωB97X-D3(BJ), in def2-TZVP with def2-SVP on C and H. So were that path's intermediates, and the reactants' complex and the deepest one where the potential binds them by over 34 kJ/mol, in one whole spin. That functional also gave the harmonic vibrations (by finite differences), the dipoles, the Mayer bond orders and the Hirshfeld charges, whose free atoms are spherical, spin-restricted Hartree–Fock ones.", "energies": "Single points on those structures in def2-TZVPD, with no counterpoise correction. ωB97M-V is the main method, and each molecule has the spin that is lowest in it. Open shells are unrestricted, and so is a singlet saddle, pair's complex or molecule with a partly filled d shell, where ωB97X-D3(BJ) finds that lower. Those states were tested for stability only in that functional, from which the others start. The d⁰ molecules of Cr, Ru and Os were tested too, unless a doubt says otherwise, but are taken as open shells only where all four functionals prefer that by 8 kJ/mol or more, since exact exchange favours it. Other singlet molecules are restricted and untested. r²SCAN has no exact exchange, and usually puts barriers too low. Spin–orbit coupling is left out, but for the levels of free O, OH and halogen atoms, which are from separate first-order PBE0 runs in our DFT code.", "thermal_terms": "Ideal gases at 1 bar, of rigid rotors with unscaled harmonic vibrations, each in one conformer. The entropy of modes under about 100 cm⁻¹ is damped by Grimme's formula. All the methods share these terms.", "rates": "Transition-state theory from the free reactants over each saddle, with Eckart's tunnelling. That is in series with their meeting, as hard spheres 5 Å across, and with the products' parting, by detailed balance with such a meeting (or for a single product, with its falling apart at kT/h). They're forward rates, in the limit of high pressure, with any complex in a steady state. An error of 10 kJ/mol changes one eightfold at 300 °C. The shared entropies' error can be tenfold too, and isn't in the spread."}, "known_errors": ["Against measurements on small molecules, ωB97M-V missed three of our five marks. Its reaction enthalpies are off by 7 kJ/mol on average (8%) in 27 cases with no transition metal, which passed, and by 20 (24%) in 14 with one, which missed. Its 16 rates of abstraction are off threefold on average, which passed. Its 12 other rates are off twentyfold, and their changes between like cases by 106%, which missed. The worst are its only two of transition metals: Ti(NMe2)4 with NH3 is ten million times too slow, for no known reason, and Fe(CO)4 with H2, which changes spin, 20,000 times too fast. Its 20 activation energies are off by 7 kJ/mol (42%), which missed. In that order CCSD(T), which lacks that Ti case, is off by 6%, 16%, elevenfold, eightfold and 21%. Four more cases have no calculated rate. Nearly all the rates are of silanes and germanes, and none is of Mo, W, Ru, Rh or Ir, nor of an exchange between centres, a silylation, an addition to an oxo or a transfer of O.", "In 47 random cases with a rate, most of them small, a separate search from other random starts gave one over ten times higher in 1 (2%), by 300,000 times, and over ten times lower in 2.", "DFT refines only the potential's lowest saddle for a stage, unless that fails. "], "molecules": {"Co(iPr-amd)2": {"spin": "quartet", "reacting_bonds": ["C–H 1.10 Å, order 0.94"], "charges_e": ["Co +0.34", "C -0.11"], "dipole_D": 0.41, "symmetry_number": 1}, "H": {"spin": "doublet", "dipole_D": 0.0, "symmetry_number": 1}, "Co(CH3CH(CH3)NC(CH2)NCH(CH3)CH3)(iPr-amd)": {"spin": "quintet", "charges_e": ["Co +0.35"], "dipole_D": 0.12, "symmetry_number": 1}, "H2": {"spin": "singlet", "reacting_bonds": ["H–H 0.76 Å, order 1.00"], "dipole_D": 0.0, "symmetry_number": 2}}, "reaction_enthalpy_at_298_K_kJ_mol": {"ωB97M-V": -22.0, "PW6B95-D3(BJ)": -27.7, "PBE0-D3(BJ)": -21.3, "r²SCAN-D4": -42.7, "range": "21.4 kJ/mol, 75% of their mean size", "signs": "agree"}, "of_which_zero_point_kJ_mol": -10.2, "reaction_entropy_at_298_K_J_mol_K": 16.0, "ωB97M-V_reaction_free_energy_at_1_bar_kJ_mol": {"100 °C": -28.2, "200 °C": -30.2, "300 °C": -32.3, "400 °C": -34.5}, "paths": [{"whole_spin": "quintet", "tries": 224, "path": "The lowest found. A lower one may exist.", "stages": [{"saddle_between": "the reactants' complex and the products' complex, by descents on the potential, whose saddle is like this one", "imaginary_mode_cm-1": "1451i", "enthalpy_over_the_free_reactants_at_298_K_kJ_mol": {"ωB97M-V": 33.1, "PW6B95-D3(BJ)": 22.6, "PBE0-D3(BJ)": 19.6, "r²SCAN-D4": 1.8, "range": "31.3 kJ/mol, 162% of their mean size", "signs": "too near zero to tell"}, "of_which_zero_point_kJ_mol": -6.5, "entropy_at_298_K_J_mol_K": -101.2, "parting": ["C–H 1.35 Å, order 0.47"], "forming": ["H–H 0.94 Å, order 0.52"], "charge_on_the_first_reactants_atoms_e": 0.01, "spin_on_them": 3.58, "structure_Å": "Co 0.00 0.00 0.00; C 2.20 0.18 3.29; H 2.24 -0.81 3.78; H 1.73 0.88 4.00; H 3.22 0.51 3.09; C 1.37 0.10 2.03; N 1.77 0.53 0.83; C 2.99 1.27 0.56; H 3.83 0.83 1.12; C 2.85 2.74 0.96; H 2.01 3.19 0.40; H 3.76 3.31 0.73; H 2.64 2.84 2.03; C 3.30 1.12 -0.93; H 3.41 0.06 -1.20; H 4.23 1.66 -1.20; H 2.47 1.54 -1.53; N 0.15 -0.40 1.98; C -0.52 -1.06 3.08; H -0.18 -0.64 4.05; C -2.02 -0.79 2.97; H -2.23 0.29 3.00; H -2.40 -1.18 2.01; H -2.59 -1.28 3.78; C -0.23 -2.56 3.07; H 0.85 -2.75 3.16; H -0.74 -3.08 3.90; H -0.57 -3.00 2.12; C -2.39 -0.22 -3.12; H -2.60 0.71 -3.65; H -2.25 -1.08 -3.79; H -3.60 -0.49 -2.56; C -1.45 -0.13 -1.98; N -1.32 0.95 -1.21; C -2.00 2.22 -1.43; H -3.00 2.05 -1.86; C -1.19 3.10 -2.38; H -0.19 3.29 -1.96; H -1.69 4.07 -2.55; H -1.06 2.61 -3.36; C -2.18 2.90 -0.07; H -2.69 3.87 -0.18; H -1.20 3.07 0.40; H -2.78 2.26 0.60; N -0.66 -1.11 -1.57; C -0.66 -2.46 -2.10; H -0.76 -2.45 -3.20; C -1.81 -3.29 -1.51; H -2.79 -2.84 -1.77; H -1.80 -4.32 -1.89; H -1.73 -3.31 -0.42; C 0.69 -3.10 -1.76; H 1.51 -2.51 -2.20; H 0.83 -3.13 -0.67; H 0.75 -4.13 -2.15; H -4.43 -0.67 -2.17"}], "lowest_complexes_found": [{"what": "the reactants' complex", "enthalpy_over_the_free_reactants_at_298_K_kJ_mol": {"ωB97M-V": 0.5, "PW6B95-D3(BJ)": -4.0, "PBE0-D3(BJ)": -4.2, "r²SCAN-D4": -10.2, "range": "10.7 kJ/mol, of values near zero", "signs": "too near zero to tell"}, "entropy_at_298_K_J_mol_K": -78.5, "parting": ["C–H 1.10 Å, order 0.94"], "forming": ["H–H 3.12 Å, order 0.00"], "charge_on_the_first_reactants_atoms_e": -0.04, "spin_on_them": 3.1}]}], "rates": {"°C": [100, 200, 300, 400], "log10_rate_constant_cm3_per_molecule_and_s": {"ωB97M-V": [-15.7, -14.8, -14.1, -13.6], "PW6B95-D3(BJ)": [-14.2, -13.6, -13.1, -12.8], "PBE0-D3(BJ)": [-13.8, -13.3, -12.9, -12.6], "r²SCAN-D4": [-11.6, -11.5, -11.3, -11.2], "range": [4.1, 3.3, 2.8, 2.4]}, "ωB97M-V_log10_chance_per_collision": [-7.0, -6.2, -5.5, -5.1], "ωB97M-V_limited_at_300_°C_by": "a saddle", "ωB97M-V_tunnelling_factor_at_the_highest_saddle": [4.4, 2.4, 1.8, 1.6]}, "run_times": ["search over shapes, conformers and spins, with the learned potential OrbMol-v2, 2 runs (54 to 55 atoms): 667 to 891 s each on 16 vCPUs (AMD EPYC).", "a molecule's relaxations in PySCF, with no result as it passed its time limit: 60,004 s on 32 vCPUs (AMD EPYC).", "ωB97X-D3(BJ) relaxations and vibrations, and single points in four functionals, in PySCF (55 atoms): 43,098 s on 60 vCPUs (AMD EPYC).", "ωB97X-D3(BJ) relaxations and vibrations, and single points in four functionals, in PySCF, 2 runs (1 to 2 atoms): 3 to 8 s each on 4 vCPUs (AMD EPYC).", "ωB97X-D3(BJ) relaxations and vibrations, and single points in four functionals, in PySCF (54 atoms): 55,630 s on 32 vCPUs (AMD EPYC).", "search over shapes, conformers and spins, with the learned potential OrbMol-v2 (2 atoms): 12 s on 4 vCPUs (Intel Xeon).", "search for a reaction's path, with the learned potential OrbMol-v2 (56 atoms): 4,410 s on 16 vCPUs (AMD EPYC).", "ωB97X-D3(BJ) saddle search and vibrations, and single points in four functionals, in PySCF (56 atoms): 44,065 s on 32 vCPUs (AMD EPYC).", "ωB97X-D3(BJ) relaxation of a complex, its vibrations, and single points in four functionals, in PySCF (56 atoms): 49,091 s on 32 vCPUs (AMD EPYC).", "search for a reaction's path, with the learned potential OrbMol-v2 (56 atoms): 3,640 s on 32 vCPUs (AMD EPYC)."]}